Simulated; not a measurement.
{"material": "Cmc2₁ Si₂N₂O(010) on I-42d SiO₂(101)", "family": "junctions of semiconductors and insulators", "design": {"substrate": "SiO2 I-42d", "film": "Si2N2O", "fit": 1}, "method": "One abrupt interface between two stoichiometric slabs in vacuum, at 0 K, with the film strained to the substrate. Indices are on the axes of each space group's standard setting. Each crystal was relaxed beforehand in r²SCAN+rVV10 in VASP. The learned potential PET-MAD ranked its faces and endings, and with D3 chose the arrangement, and but for magnetic metals and some other magnets set the film's thinning and inner displacements and each slab's far face, which DFT holds as they are. r²SCAN+rVV10 in our DFT code (PAW, 480 eV, dipole correction) relaxed up to 6 Å on each side of the interface, and the same atoms of each slab alone, for up to three pairs of endings. The values are those of the pair with the highest work of separation less the cost of its two cuts, which is the potential's less what the bare slabs gain in DFT. That pair's bare substrate is then looked up in a table, made once beforehand, of the slabs that this library's calculations relaxed for the same cut of that face. The lowest in the same cell and on the same k-mesh is taken, unless one on another mesh, or in a smaller cell that tiles this one, is clearly lower. Any with more paired anions is passed over. The table's slab is run as it stands, in this cell and on this k-mesh, and here it's 0.65 J/m² lower than the search's own. So the work of separation, the substrate's bare levels and the dipole are that slab's. The bare film is the search's own, and may not be its lowest. The field that carries the joined cell's band edges to the interface is still fitted with the search's own slab. Band edges are those of the unstrained bulk crystals in HSE06, plus any spin–orbit shift, lined up by the atoms' potentials in each slab's middle, and followed to the interface along any field there.", "check_against_measurements": {"summary": "The valence offsets were compared with published measurements on 103 pairs, whatever face was measured, and the conduction offsets on 40, many of them derived from measured gaps. They were 0.91 and 0.93 eV off (root mean square). Half of the valence offsets were within 0.38 eV, but 19 missed by over 1 eV, and the worst by 3.9 eV. Sorted afterwards, those with a face that is said to be made neutral by a partly filled plane, or with a warning of a field, did no better than predicting no change, and those with a gap of over 6 eV were about 1.2 eV off. The work and the dipole are unchecked. About a fifth of the library was added after this comparison: most of its magnets, ordered alloys and semimetals, every crystal of over 24 atoms, and those with Pr, Nd or a noble gas.", "properties": {"valence offset": {"bar": "missed, with a mean error in a change of 0.92 eV, against a bar of 0.35 and 1.76 for predicting no change", "least_change_taken_as_resolved": "0.95 eV"}, "conduction offset": {"bar": "missed, with a mean error in a change of 0.70 eV, against a bar of 0.35 and 1.42 for predicting no change", "least_change_taken_as_resolved": "0.95 eV"}}}, "known_limit": "Our DFT code often warns that a k-mesh, which is shifted off Γ, lacks the crystal's symmetry. For 107 bulk crystals with that warning, the HSE06 gaps were within 0.1 eV of VASP's. Its effect on the slabs is untested.", "warnings": ["Nothing tests how far the two crystals would react in time, or whether this interface could be grown. Other faces, endings or oxygen contents can give very different values."], "caution": "Some of these results are doubtful; see the notes after them.", "substrate": {"formula": "SiO2", "space_group": "I-42d", "lattice_lengths_A": [4.886, 4.886, 7.298], "face": "(101)", "cells_in_the_ending": 2, "outer_planes_before_relaxing": "O, O at 0.4 Å, Si₂O at 0.9 Å, O₂ at 2.5 Å", "on_the_relaxed_bare_face": "each element's outermost atom lies at a depth of 0.0 Å for O and 1.2 Å for Si", "hse06_gap_eV": 7.83, "r2scan_rvv10_gap_without_spin_orbit_coupling_eV": 6.53, "spin_orbit_coupling_included": false, "bare_ionisation_energy_eV": 9.6, "bare_electron_affinity_eV": 1.77}, "film": {"formula": "Si2N2O", "space_group": "Cmc2_1", "lattice_lengths_A": [8.874, 5.489, 4.849], "face": "(010)", "cells_in_the_ending": 1, "outer_planes_before_relaxing": "O, Si₂N₂ at 0.4 Å, Si₂N₂ at 1.9 Å, O at 2.3 Å", "on_the_relaxed_bare_face": "each element's outermost atom lies at a depth of 0.0 Å for O, 0.6 Å for N and 0.7 Å for Si", "note": "The lattice lengths are the unstrained crystal's, and the bare levels the strained film's.", "hse06_gap_eV": 6.65, "r2scan_rvv10_gap_without_spin_orbit_coupling_eV": 5.54, "spin_orbit_coupling_included": false, "bare_ionisation_energy_eV": 7.43, "bare_electron_affinity_eV": 0.78}, "fit": "1 cell of Si₂N₂O(010) on 2 of SiO₂(101), with [001] along [010], in 42.9 Å² and 130 atoms; the film is strained by +0.8% and −1.0% in the plane and −0.1% along its normal", "values": {"valence_offset_eV": 1.67, "conduction_offset_eV": 0.5, "work_of_separation_J_per_m2": 3.04, "shortest_distance_across_A": 1.63, "interface_dipole_eV": -0.49, "alignment": "staggered (type II), with the lower conduction edge in SiO₂ and the higher valence edge in Si₂N₂O"}, "standard_errors": {"valence_offset_eV": 0.06, "conduction_offset_eV": 0.06, "work_of_separation_J_per_m2": 0.12, "shortest_distance_across_A": 0.01, "interface_dipole_eV": 0.17}, "definitions": {"valence_offset_eV": "The film's valence edge less the substrate's.", "conduction_offset_eV": "The film's conduction edge less the substrate's.", "work_of_separation_J_per_m2": "The energy to part the interface into two relaxed slabs, with the film still strained.", "shortest_distance_across_A": "The shortest distance between an atom of the substrate and one of the film.", "interface_dipole_eV": "How far joining raises the film's levels against the substrate's, from where a common vacuum level puts them.", "standard_errors": "Rough allowances for tied endings or joined cells, a field in a slab, charge in r²SCAN's bands or a semimetal's gap on the k-mesh. They aren't statistical, and leave out the method's own error."}, "search": ["the learned potential PET-MAD, with D3's dispersion, relaxed 64 placings of 4 pairs of endings, and has a work of separation of 3.60 J/m² for this one, against its own bare slabs", "SiO₂(101) is made neutral by a partly filled outer plane, and ends, before relaxing and in 2 cells of its face, in O, O at 0.4 Å, Si₂O at 0.9 Å, O₂ at 2.5 Å", "Si₂N₂O ends, before relaxing and in one cell of its face, in O, Si₂N₂ at 0.4 Å, Si₂N₂ at 1.9 Å, O at 2.3 Å"], "other_endings": ["with Si₂N₂O ending in Si₂N₂, O at 0.5 Å, O at 0.9 Å, Si₂N₂ at 1.3 Å, the search's own cells rank 0.03 J/m² behind in the same DFT, and that pair was taken no further", "with SiO₂ ending in O, Si₂O₂ at 1.6 Å, O₂ at 2.0 Å, Si₂O₂ at 2.5 Å, the search's own cells rank 0.77 J/m² behind in the same DFT, and that pair was taken no further", "another pair of endings ties with the first, in this ranking or in the potential's alone, so its values could have come first"], "bonding": "shortest distance across 1.63 Å (Si–O, the film's atom first); contacts within 1.17 times their covalent radii and 0.7 Å of both atoms' shortest: Si–O 4.7 per nm² at 1.63–1.65 Å, N–Si 4.7 per nm² at 1.74 Å", "structure": {"cell_A": [[4.886, 0.0, 0.0], [0.0, 8.782, 0.0], [0.0, 0.0, 53.76]], "symbols": "O O O Si Si O O Si Si O O O O O O Si Si O O Si Si O O O O O O Si Si O O Si Si O O O O O O Si Si O O Si Si O O O O O O Si Si O O Si Si O O O O Si Si N N N N Si Si O O Si Si N N N N Si Si O O Si Si N N N N Si Si O O Si Si N N N N Si Si O O Si Si N N N N Si Si O O Si Si N N N N Si Si O O Si Si N N N N Si Si O", "substrate_atoms": 60, "positions_from_the_learned_potential_A": [[3.47, 1.87, 6.94], [1.54, 0.35, 8.24], [3.87, 0.23, 9.11], [2.92, 1.3, 8.23], [0.5, 8.67, 9.31], [2.58, 2.35, 9.49], [0.56, 7.13, 9.83], [4.73, 6.51, 11.16], [2.22, 2.09, 11.0], [3.5, 5.45, 11.0], [0.92, 0.89, 10.92], [1.78, 3.45, 11.72], [4.14, 7.81, 11.94], [1.04, 5.88, 12.01], [3.39, 1.5, 11.95], [2.35, 4.95, 12.04], [4.64, 0.53, 12.13], [2.97, 5.1, 13.52], [0.53, 0.71, 13.52], [0.0, 0.63, 15.05], [2.44, 5.02, 15.05], [3.66, 8.36, 15.11], [1.22, 3.97, 15.11], [1.92, 6.46, 15.55], [4.36, 2.07, 15.55], [1.22, 0.16, 15.99], [3.66, 4.56, 15.99], [2.44, 7.9, 16.06], [4.89, 3.5, 16.06], [2.97, 7.82, 17.58], [0.53, 3.43, 17.58], [0.0, 3.35, 19.11], [2.44, 7.74, 19.11], [3.66, 2.3, 19.17], [1.22, 6.69, 19.17], [1.92, 0.39, 19.61], [4.36, 4.78, 19.61], [1.22, 2.88, 20.05], [3.66, 7.27, 20.05], [2.44, 1.83, 20.12], [4.89, 6.22, 20.12], [2.97, 1.75, 21.64], [0.53, 6.14, 21.64], [0.76, 5.62, 23.15], [2.58, 1.21, 23.12], [4.66, 4.35, 23.29], [1.08, 0.7, 23.44], [2.9, 2.48, 24.09], [0.44, 6.92, 24.09], [2.21, 5.06, 23.61], [3.49, 8.67, 23.29], [3.35, 4.04, 24.15], [4.87, 8.47, 24.1], [3.85, 4.31, 25.68], [4.44, 0.12, 25.6], [4.77, 0.68, 27.06], [3.64, 3.69, 27.15], [2.03, 3.86, 27.37], [4.17, 2.16, 27.24], [1.53, 0.39, 27.21], [4.22, 6.51, 46.82], [3.57, 7.85, 46.13], [3.57, 5.17, 46.14], [2.03, 8.24, 46.26], [2.03, 4.78, 46.26], [4.5, 4.58, 44.89], [4.5, 8.44, 44.89], [1.31, 4.97, 44.76], [1.3, 8.05, 44.76], [1.4, 6.51, 44.2], [4.01, 2.12, 44.01], [3.71, 3.66, 43.64], [3.71, 0.58, 43.64], [2.03, 4.01, 43.52], [2.03, 0.24, 43.52], [4.48, 0.22, 42.15], [4.48, 4.02, 42.15], [1.27, 0.56, 42.0], [1.27, 3.68, 42.0], [1.52, 2.12, 41.63], [3.98, 6.51, 41.28], [3.71, 8.07, 40.92], [3.71, 4.95, 40.92], [2.03, 8.41, 40.77], [2.03, 4.61, 40.77], [4.47, 4.61, 39.4], [4.47, 8.41, 39.4], [1.27, 4.95, 39.26], [1.27, 8.07, 39.26], [1.54, 6.51, 38.9], [3.98, 2.12, 38.54], [3.71, 3.68, 38.17], [3.71, 0.56, 38.18], [2.03, 4.02, 38.03], [2.03, 0.22, 38.03], [4.47, 0.22, 36.66], [4.47, 4.02, 36.66], [1.27, 0.56, 36.52], [1.27, 3.67, 36.52], [1.54, 2.12, 36.15], [3.98, 6.51, 35.8], [3.71, 8.07, 35.43], [3.71, 4.95, 35.43], [2.03, 8.41, 35.29], [2.03, 4.61, 35.29], [4.47, 4.61, 33.92], [4.47, 8.41, 33.92], [1.27, 4.95, 33.78], [1.27, 8.07, 33.78], [1.53, 6.51, 33.41], [3.98, 2.11, 33.04], [3.71, 3.67, 32.69], [3.72, 0.56, 32.68], [2.03, 4.0, 32.57], [2.03, 0.23, 32.55], [4.48, 0.21, 31.17], [4.47, 4.03, 31.18], [1.28, 0.56, 31.04], [1.27, 3.68, 31.06], [1.52, 2.12, 30.67], [4.02, 6.52, 30.25], [3.73, 8.08, 29.9], [3.71, 4.96, 29.93], [2.04, 8.37, 29.84], [2.02, 4.67, 29.87], [4.47, 4.58, 28.4], [4.47, 8.39, 28.41], [1.27, 4.92, 28.34], [1.29, 8.0, 28.35], [1.6, 6.47, 27.9]], "relaxed_positions_A": [[3.47, 1.87, 6.94], [1.54, 0.35, 8.24], [3.87, 0.23, 9.11], [2.92, 1.3, 8.23], [0.5, 8.67, 9.31], [2.58, 2.35, 9.49], [0.56, 7.13, 9.83], [4.73, 6.51, 11.16], [2.22, 2.09, 11.0], [3.5, 5.45, 11.0], [0.92, 0.89, 10.92], [1.78, 3.45, 11.72], [4.14, 7.81, 11.94], [1.04, 5.88, 12.01], [3.39, 1.5, 11.95], [2.35, 4.95, 12.04], [4.64, 0.53, 12.13], [2.97, 5.1, 13.52], [0.53, 0.71, 13.52], [0.0, 0.63, 15.05], [2.44, 5.02, 15.05], [3.66, 8.36, 15.11], [1.22, 3.97, 15.11], [1.92, 6.46, 15.55], [4.36, 2.07, 15.55], [1.22, 0.16, 15.99], [3.66, 4.56, 15.99], [2.44, 7.9, 16.06], [4.89, 3.5, 16.06], [2.97, 7.82, 17.58], [0.53, 3.43, 17.58], [0.0, 3.35, 19.11], [2.44, 7.74, 19.11], [3.66, 2.3, 19.17], [1.22, 6.69, 19.17], [1.92, 0.39, 19.61], [4.36, 4.78, 19.61], [1.22, 2.88, 20.05], [3.66, 7.27, 20.05], [2.44, 1.83, 20.12], [4.89, 6.22, 20.12], [2.97, 1.75, 21.64], [0.53, 6.14, 21.64], [0.76, 5.62, 23.15], [2.59, 1.2, 23.12], [4.66, 4.34, 23.27], [1.09, 0.69, 23.44], [2.9, 2.48, 24.09], [0.44, 6.9, 24.09], [2.22, 5.06, 23.6], [3.52, 8.67, 23.28], [3.35, 4.04, 24.15], [4.88, 8.46, 24.11], [3.86, 4.32, 25.67], [4.44, 0.11, 25.6], [4.77, 0.68, 27.06], [3.64, 3.7, 27.15], [2.02, 3.86, 27.35], [4.17, 2.17, 27.22], [1.53, 0.39, 27.2], [4.22, 6.52, 46.82], [3.57, 7.85, 46.13], [3.57, 5.18, 46.13], [2.02, 8.25, 46.26], [2.02, 4.79, 46.26], [4.5, 4.59, 44.89], [4.5, 8.45, 44.88], [1.3, 4.98, 44.76], [1.3, 8.06, 44.76], [1.39, 6.52, 44.2], [4.0, 2.13, 44.01], [3.7, 3.66, 43.64], [3.7, 0.59, 43.64], [2.03, 4.01, 43.51], [2.03, 0.24, 43.51], [4.47, 0.22, 42.14], [4.47, 4.03, 42.14], [1.27, 0.57, 42.0], [1.27, 3.68, 42.0], [1.52, 2.12, 41.63], [3.97, 6.52, 41.28], [3.71, 8.07, 40.91], [3.71, 4.96, 40.91], [2.02, 8.41, 40.77], [2.03, 4.62, 40.77], [4.47, 4.62, 39.4], [4.47, 8.41, 39.4], [1.27, 4.96, 39.26], [1.26, 8.07, 39.26], [1.53, 6.52, 38.89], [3.97, 2.13, 38.54], [3.71, 3.68, 38.17], [3.71, 0.57, 38.17], [2.02, 4.02, 38.03], [2.03, 0.23, 38.03], [4.47, 0.23, 36.66], [4.47, 4.02, 36.66], [1.27, 0.57, 36.52], [1.26, 3.68, 36.51], [1.53, 2.12, 36.15], [3.97, 6.52, 35.8], [3.71, 8.07, 35.43], [3.71, 4.96, 35.43], [2.02, 8.41, 35.29], [2.03, 4.62, 35.29], [4.47, 4.62, 33.92], [4.47, 8.41, 33.92], [1.27, 4.96, 33.77], [1.26, 8.07, 33.77], [1.53, 6.52, 33.4], [3.99, 2.12, 33.04], [3.71, 3.68, 32.69], [3.71, 0.56, 32.68], [2.02, 4.0, 32.56], [2.02, 0.23, 32.55], [4.47, 0.22, 31.16], [4.46, 4.03, 31.17], [1.27, 0.57, 31.03], [1.26, 3.68, 31.05], [1.53, 2.13, 30.65], [4.03, 6.52, 30.24], [3.72, 8.08, 29.9], [3.71, 4.97, 29.93], [2.03, 8.37, 29.83], [2.01, 4.68, 29.86], [4.46, 4.58, 28.39], [4.47, 8.39, 28.4], [1.27, 4.93, 28.33], [1.28, 8.0, 28.34], [1.6, 6.47, 27.87]], "largest_force_eV_per_A": 0.033}, "notes_on_the_results": {"warnings": ["The slab of SiO₂ carries a field, by which its levels are put 0.23 eV higher at the interface than in its middle. The values are less sure for that.", "Alone, the slab of SiO₂ has states deep in its gap, as a face that isn't fully reconstructed does. Its bare levels, the dipole and the work may therefore be far from a real surface's, and so may the line-up where the crystals hardly bond.", "The slab of Si₂N₂O carries a field, by which its levels are put 0.13 eV lower at the interface than in its middle. The values are less sure for that.", "The joined cell has rearranged, moving an atom of O in SiO₂ by 1.6 Å, and another search could end elsewhere.", "Alone, the slab of SiO₂ has rearranged, moving an atom of O by 3.2 Å. Its bare levels are that slab's, and the work is measured against it.", "The method joins the film to the table's slab again only where under 0.5 J/m² of work is left, so this joined cell is the search's own, and may not be the lowest. A lower one would have a higher work, and could have another line-up and dipole.", "The comparison with measurements had each search's own bare slabs and joined cell, so it doesn't test a work that is found this way."]}, "run_times": ["structure search with the learned potential PET-MAD and D3 (130 atoms): 655 s on 16 vCPUs (AMD EPYC).", "r²SCAN+rVV10 potentials and edges of a bulk crystal in our DFT code, 2 runs (6 to 10 atoms): 6 to 12 s each on 16 vCPUs (AMD EPYC).", "HSE06 band edges of a bulk crystal in our DFT code, 2 runs (6 to 10 atoms): 7 to 8 s each on 16 vCPUs (AMD EPYC).", "r²SCAN+rVV10 relaxation of a slab in our DFT code, 7 runs (60 to 130 atoms): 45 to 233 s each on 16 vCPUs (AMD EPYC, Intel Xeon).", "r²SCAN+rVV10 single point of a slab in our DFT code, 7 runs (60 to 130 atoms): 27 to 115 s each on 16 vCPUs (AMD EPYC).", "r²SCAN+rVV10 single point of the table's slab in our DFT code (60 atoms): 26 s on 16 vCPUs (AMD EPYC).", "HSE06 band edges of SiO₂, at listed points and over the zone, in our DFT code (6 atoms): 9 s on 16 vCPUs (AMD EPYC).", "HSE06 band edges of Si₂N₂O, at listed points and over the zone, in our DFT code (10 atoms): 11 s on 16 vCPUs (AMD EPYC)."]}